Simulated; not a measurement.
{"material": "Fm-3m Rh₂P(100) on P2₁/c Ba₂Bi₂O₅(100)", "family": "metals on semiconductors and insulators", "design": {"substrate": "Ba2Bi2O5", "film": "Rh2P", "fit": 1}, "method": "One abrupt interface between two stoichiometric slabs in vacuum, at 0 K, with the film strained to the substrate. Indices are on the axes of each space group's standard setting. Each crystal was relaxed beforehand in r²SCAN+rVV10 in VASP. The learned potential PET-MAD ranked its faces and endings, and with D3 chose the arrangement, and but for magnetic metals and some other magnets set the film's thinning and inner displacements and each slab's far face, which DFT holds as they are. r²SCAN+rVV10 in our DFT code (PAW, 480 eV, dipole correction) relaxed up to 6 Å on each side of the interface, and the same atoms of each slab alone, for up to three pairs of endings. The values are those of the pair with the highest work of separation less the cost of its two cuts, which is the potential's less what the bare slabs gain in DFT. Band edges are those of the unstrained bulk crystals in HSE06, plus any spin–orbit shift from r²SCAN in VASP, lined up by the atoms' potentials in each slab's middle, and followed to the interface along any field there.", "check_against_measurements": {"summary": "The barriers were compared with published measurements on 249 pairs, whatever face was measured and with a pair's two barriers related by its measured gap, and were 0.45 eV off for electrons and 0.53 for holes (root mean square), with the largest misses on wide gaps. Their differences between two substrates under one metal beat predicting none, though for electrons only narrowly without the gaps of over 5 eV, but those between two metals on one substrate didn't: they were 0.44 eV off against 0.38, though 70% of those measured at 0.2 eV or more had the right sign. The works were compared with those of 62 pairs, mostly from liquid drops on ceramics or glass and then raised by 28% (the median by which the solid metals' calculated surface energies exceed their liquids' measured surface tensions), and were 0.76 J/m² too high on average, most of all on nitrides, SiC and diamond, and their differences were worse than predicting none (1.04 against 0.54 J/m²). The dipole is unchecked. Where two metals' barriers were calculated to differ by 0.65 eV or more, the measured difference was typically a third of that, so a ranking of metals is the calculation's, and may not hold in real contacts. The 25 electron barriers that were calculated at 0.6 eV or less, with 1.5 eV or more for holes, were 0.5 eV too low on average. About a fifth of the library was added after this comparison: most of its magnets, ordered alloys and semimetals, every crystal of over 24 atoms, and those with Pr, Nd or a noble gas. Eleven electron barriers with those metals, seven of them Cr's, were then 0.77 eV off, or 0.43 without Cr on BN, which was 2.2 eV too low. Three more were stopped unfinished.", "properties": {"electron barrier": {"bar": "missed, with an error in a change of substrate of 0.63 eV, against a bar of 0.40 and 1.31 for predicting no change", "least_change_taken_as_resolved": "0.65 eV"}, "hole barrier": {"bar": "missed, with an error in a change of substrate of 0.80 eV, against a bar of 0.40 and 1.71 for predicting no change", "least_change_taken_as_resolved": "0.8 eV"}}, "failed": {"a barrier's change between two metals on one substrate": "an error of 0.44 eV, against a bar of 0.40 and 0.38 for predicting no change", "work of separation": "an error in a change of 1.04 J/m², against a bar of 0.45 and 0.54 for predicting no change"}}, "known_limit": "Against measurements of liquid metals on crystals with a gap, this method's works of separation did worse than predicting no change. They are those of ideal, clean faces, and can be many times the measured ones, above all on diamond, SiC and nitrides.", "warnings": ["Nothing tests how far the two crystals would react in time, or whether this interface could be grown. Other faces, endings or oxygen contents can give very different values."], "caution": "Some of these results are doubtful; see the notes after them.", "substrate": {"formula": "Ba2Bi2O5", "space_group": "P2_1/c", "lattice_lengths_A": [7.339, 7.543, 6.07], "face": "(100)", "cells_in_the_ending": 1, "outer_planes_before_relaxing": "O, Bi₂ at 0.9 Å, O₄ at 2.2 Å, Ba₂ at 2.6 Å (the cut goes through a plane of O₂, and leaves it partly filled, with O)", "on_the_relaxed_bare_face": "each element's outermost atom lies at a depth of 0.0 Å for O, 0.4 Å for Bi and 2.2 Å for Ba", "hse06_gap_eV": 2.73, "r2scan_rvv10_gap_without_spin_orbit_coupling_eV": 2.18, "spin_orbit_coupling_included": true, "bare_ionisation_energy_eV": 5.42, "bare_electron_affinity_eV": 2.7}, "film": {"formula": "Rh2P", "space_group": "Fm-3m", "lattice_lengths_A": [5.498, 5.498, 5.498], "face": "(100)", "cells_in_the_ending": 1, "outer_planes_before_relaxing": "Rh₂, P at 1.4 Å, Rh₂ at 2.7 Å", "on_the_relaxed_bare_face": "each element's outermost atom lies at a depth of 0.0 Å for Rh and 1.2 Å for P", "note": "The lattice lengths are the unstrained crystal's, and the bare levels the strained film's.", "bare_work_function_eV": 4.85}, "fit": "6 cells of Rh₂P(100) on 2 of Ba₂Bi₂O₅(100), with [011] along [010], in 91.6 Å² and 198 atoms; the film is strained by +4.1% and −3.0% in the plane and +0.1% along its normal", "values": {"electron_barrier_eV": 0.76, "hole_barrier_eV": 1.97, "work_of_separation_J_per_m2": 1.43, "shortest_distance_across_A": 2.03, "interface_dipole_eV": 1.39}, "standard_errors": {}, "definitions": {"electron_barrier_eV": "The substrate's conduction edge less the Fermi level.", "hole_barrier_eV": "The Fermi level less the substrate's valence edge.", "work_of_separation_J_per_m2": "The energy to part the interface into two relaxed slabs, with the film still strained.", "shortest_distance_across_A": "The shortest distance between an atom of the substrate and one of the film.", "interface_dipole_eV": "How far joining raises the film's levels against the substrate's, from where a common vacuum level puts them."}, "search": ["the learned potential PET-MAD, with D3's dispersion, relaxed 32 placings of 2 pairs of endings, and has a work of separation of 1.68 J/m² for this one", "Ba₂Bi₂O₅ ends, before relaxing and in one cell of its face, in O, Bi₂ at 0.9 Å, O₄ at 2.2 Å, Ba₂ at 2.6 Å (the cut goes through a plane of O₂, and leaves it partly filled, with O)", "Rh₂P ends, before relaxing and in one cell of its face, in Rh₂, P at 1.4 Å, Rh₂ at 2.7 Å"], "other_endings": ["in the same DFT with Rh₂P ending in P, Rh₂ at 1.4 Å, P at 2.7 Å, which ranks 0.39 J/m² behind: electron barrier 0.39 eV, hole barrier 2.34 eV, dipole +1.77 eV and work of separation 1.10 J/m², with a bare work function of 4.86 eV for Rh₂P and P–O nearest across (its joined cell's furthest atom, of O, moved 1.70 Å; less sure, for a rearranged joined cell)"], "bonding": "shortest distance across 2.03 Å (Rh–O, the film's atom first); contacts within 1.17 times their covalent radii and 0.7 Å of both atoms' shortest: Rh–O 5.5 per nm² at 2.03–2.10 Å, Rh–Bi 6.6 per nm² at 2.56–3.27 Å, Rh–Ba 2.2 per nm² at 4.02–4.05 Å", "structure": {"cell_A": [[0.0, 7.543, 0.0], [-12.14, 0.0, 0.0], [0.0, 0.0, 48.0]], "symbols": "O Bi Bi O O O O Ba Ba Ba Ba O O O O Bi Bi O O Bi Bi O O O O Ba Ba Ba Ba O O O O Bi Bi O O Bi Bi O O O O Ba Ba Ba Ba O O O O Bi Bi O O Bi Bi O O O O Ba Ba Ba Ba O O O O Bi Bi O O Bi Bi O O O O Ba Ba Ba Ba O O O O Bi Bi O O Bi Bi O O O O Ba Ba Ba Ba O O O O Bi Bi O P Rh Rh P Rh Rh P Rh Rh P Rh Rh P Rh Rh P Rh Rh P Rh Rh P Rh Rh P Rh Rh P Rh Rh P Rh Rh P Rh Rh P Rh Rh P Rh Rh P Rh Rh P Rh Rh P Rh Rh P Rh Rh P Rh Rh P Rh Rh P Rh Rh P Rh Rh P Rh Rh P Rh Rh P Rh Rh P Rh Rh P Rh Rh P Rh Rh P Rh Rh P Rh Rh", "substrate_atoms": 108, "positions_from_the_learned_potential_A": [[-4.27, 7.07, 6.67], [-5.09, 4.94, 7.22], [-2.24, 6.72, 7.07], [-2.18, 0.67, 8.49], [-5.21, 3.2, 8.5], [-3.24, 5.27, 8.34], [-0.32, 5.82, 8.59], [-4.97, 0.7, 8.86], [-1.82, 3.17, 9.0], [-1.82, 6.97, 10.81], [-4.87, 4.37, 10.85], [-3.36, 2.03, 11.26], [-0.34, 1.79, 11.23], [-4.65, 6.91, 11.22], [-1.67, 4.45, 11.27], [-1.52, 2.85, 12.58], [-4.56, 0.92, 12.58], [-2.7, 0.0, 13.5], [-5.74, 3.77, 13.5], [-3.88, 4.69, 14.41], [-0.85, 6.62, 14.41], [-0.73, 0.66, 15.73], [-3.77, 3.11, 15.73], [-2.05, 5.54, 15.75], [-5.09, 5.77, 15.75], [-3.57, 0.58, 16.14], [-0.54, 3.19, 16.14], [-0.48, 6.96, 18.06], [-3.51, 4.35, 18.06], [-2.0, 2.0, 18.45], [-5.04, 1.77, 18.45], [-3.32, 6.88, 18.47], [-0.29, 4.44, 18.47], [-0.17, 2.85, 19.79], [-3.2, 0.92, 19.79], [-1.35, 0.0, 20.71], [-4.39, 3.77, 20.71], [-2.53, 4.69, 21.63], [-5.57, 6.62, 21.63], [-5.4, 0.66, 22.97], [-2.37, 3.1, 22.95], [-0.74, 5.59, 22.96], [-3.78, 5.72, 22.96], [-2.25, 0.56, 23.26], [-5.29, 3.23, 23.32], [-5.31, 7.03, 25.33], [-2.18, 4.36, 25.31], [-0.73, 1.76, 25.75], [-3.82, 1.98, 25.75], [-2.5, 6.88, 25.59], [-5.44, 4.52, 25.68], [-5.31, 2.98, 27.02], [-2.28, 0.89, 26.91], [-2.07, 4.37, 28.0], [-10.34, 7.07, 6.67], [-11.16, 4.94, 7.22], [-8.31, 6.72, 7.07], [-8.25, 0.67, 8.49], [-11.28, 3.2, 8.5], [-9.31, 5.27, 8.34], [-6.39, 5.82, 8.59], [-11.04, 0.7, 8.86], [-7.89, 3.17, 9.0], [-7.89, 6.97, 10.81], [-10.94, 4.37, 10.85], [-9.43, 2.03, 11.26], [-6.41, 1.79, 11.23], [-10.72, 6.91, 11.22], [-7.74, 4.45, 11.27], [-7.59, 2.85, 12.58], [-10.63, 0.92, 12.58], [-8.77, 0.0, 13.5], [-11.81, 3.77, 13.5], [-9.95, 4.69, 14.41], [-6.92, 6.62, 14.41], [-6.8, 0.66, 15.73], [-9.84, 3.11, 15.73], [-8.12, 5.54, 15.75], [-11.16, 5.77, 15.75], [-9.64, 0.58, 16.14], [-6.61, 3.19, 16.14], [-6.55, 6.96, 18.06], [-9.58, 4.35, 18.06], [-8.07, 2.0, 18.45], [-11.11, 1.77, 18.45], [-9.39, 6.88, 18.47], [-6.36, 4.44, 18.47], [-6.24, 2.85, 19.79], [-9.27, 0.92, 19.79], [-7.42, 0.0, 20.71], [-10.46, 3.77, 20.71], [-8.6, 4.69, 21.63], [-11.64, 6.62, 21.63], [-11.46, 0.64, 22.98], [-8.42, 3.11, 22.94], [-6.8, 5.6, 22.98], [-9.84, 5.71, 22.99], [-8.34, 0.58, 23.27], [-11.35, 3.2, 23.36], [-11.28, 6.99, 25.36], [-8.31, 4.39, 25.31], [-6.83, 1.91, 25.72], [-9.84, 2.0, 25.7], [-8.45, 6.93, 25.61], [-11.59, 4.45, 25.66], [-11.26, 2.99, 27.12], [-8.35, 0.94, 26.98], [-9.5, 4.39, 27.71], [-11.99, 1.81, 41.33], [-11.99, 7.47, 40.09], [-9.96, 1.81, 40.16], [-1.87, 7.47, 38.74], [-1.87, 1.81, 37.37], [-11.99, 7.46, 37.39], [-11.98, 1.81, 36.02], [-11.98, 7.46, 34.63], [-1.87, 1.81, 34.65], [-1.85, 7.45, 33.25], [-1.87, 1.82, 31.94], [-11.96, 3.67, 31.93], [-12.01, 1.81, 30.45], [-12.12, 7.34, 29.24], [-2.13, 1.31, 29.42], [-7.94, 1.81, 41.33], [-7.94, 7.47, 40.09], [-5.92, 1.81, 40.16], [-9.96, 7.47, 38.74], [-9.96, 1.81, 37.37], [-7.94, 7.46, 37.39], [-7.94, 1.81, 36.02], [-7.94, 7.46, 34.63], [-9.96, 1.81, 34.65], [-9.98, 7.47, 33.27], [-9.98, 1.8, 31.89], [-7.94, 3.69, 31.9], [-8.02, 1.8, 30.53], [-7.33, 7.46, 29.27], [-9.9, 1.22, 29.25], [-3.89, 1.81, 41.33], [-3.89, 7.47, 40.09], [-1.87, 1.81, 40.16], [-5.92, 7.47, 38.74], [-5.92, 1.81, 37.37], [-3.89, 7.46, 37.39], [-3.89, 1.81, 36.02], [-3.89, 7.46, 34.63], [-5.91, 1.81, 34.65], [-5.92, 7.45, 33.3], [-5.95, 1.79, 31.97], [-3.93, 3.71, 31.93], [-4.02, 1.83, 30.6], [-4.59, 7.51, 29.26], [-6.0, 2.33, 29.43], [-11.99, 5.58, 41.33], [-11.99, 3.7, 40.09], [-9.96, 5.58, 40.16], [-1.87, 3.7, 38.74], [-1.87, 5.58, 37.37], [-11.99, 3.69, 37.39], [-11.98, 5.58, 36.02], [-11.98, 3.69, 34.63], [-1.87, 5.58, 34.65], [-1.87, 3.72, 33.27], [-1.86, 5.56, 31.81], [-11.99, 7.46, 31.93], [-11.83, 5.52, 30.52], [-0.72, 3.78, 29.41], [-2.3, 6.09, 29.02], [-7.94, 5.58, 41.33], [-7.94, 3.7, 40.09], [-5.92, 5.58, 40.16], [-9.96, 3.7, 38.74], [-9.96, 5.58, 37.37], [-7.94, 3.69, 37.39], [-7.94, 5.58, 36.02], [-7.94, 3.69, 34.63], [-9.96, 5.58, 34.65], [-9.95, 3.69, 33.27], [-9.94, 5.58, 31.89], [-7.96, 7.45, 31.93], [-7.96, 5.57, 30.48], [-8.34, 3.66, 29.17], [-9.87, 5.84, 29.13], [-3.89, 5.58, 41.33], [-3.89, 3.7, 40.09], [-1.87, 5.58, 40.16], [-5.92, 3.7, 38.74], [-5.92, 5.58, 37.37], [-3.89, 3.69, 37.39], [-3.89, 5.58, 36.02], [-3.89, 3.69, 34.63], [-5.91, 5.58, 34.65], [-5.93, 3.7, 33.29], [-5.94, 5.59, 31.92], [-3.89, 7.46, 31.94], [-4.01, 5.61, 30.51], [-3.54, 3.69, 29.2], [-5.96, 5.17, 29.28]], "relaxed_positions_A": [[-4.27, 7.07, 6.67], [-5.09, 4.94, 7.22], [-2.24, 6.72, 7.07], [-2.18, 0.67, 8.49], [-5.21, 3.2, 8.5], [-3.24, 5.27, 8.34], [-0.32, 5.82, 8.59], [-4.97, 0.7, 8.86], [-1.82, 3.17, 9.0], [-1.82, 6.97, 10.81], [-4.87, 4.37, 10.85], [-3.36, 2.03, 11.26], [-0.34, 1.79, 11.23], [-4.65, 6.91, 11.22], [-1.67, 4.45, 11.27], [-1.52, 2.85, 12.58], [-4.56, 0.92, 12.58], [-2.7, 0.0, 13.5], [-5.74, 3.77, 13.5], [-3.88, 4.69, 14.41], [-0.85, 6.62, 14.41], [-0.73, 0.66, 15.73], [-3.77, 3.11, 15.73], [-2.05, 5.54, 15.75], [-5.09, 5.77, 15.75], [-3.57, 0.58, 16.14], [-0.54, 3.19, 16.14], [-0.48, 6.96, 18.06], [-3.51, 4.35, 18.06], [-2.0, 2.0, 18.45], [-5.04, 1.77, 18.45], [-3.32, 6.88, 18.47], [-0.29, 4.44, 18.47], [-0.17, 2.85, 19.79], [-3.2, 0.92, 19.79], [-1.35, 0.0, 20.71], [-4.39, 3.77, 20.71], [-2.53, 4.69, 21.63], [-5.57, 6.62, 21.63], [-5.4, 0.67, 22.95], [-2.39, 3.12, 22.95], [-0.74, 5.61, 22.97], [-3.77, 5.73, 22.95], [-2.24, 0.58, 23.27], [-5.29, 3.22, 23.33], [-5.31, 7.04, 25.33], [-2.19, 4.41, 25.3], [-0.78, 1.76, 25.63], [-3.85, 2.02, 25.78], [-2.56, 6.93, 25.6], [-5.45, 4.52, 25.65], [-5.35, 3.04, 27.05], [-2.27, 0.98, 26.86], [-2.06, 4.33, 27.96], [-10.34, 7.07, 6.67], [-11.16, 4.94, 7.22], [-8.31, 6.72, 7.07], [-8.25, 0.67, 8.49], [-11.28, 3.2, 8.5], [-9.31, 5.27, 8.34], [-6.39, 5.82, 8.59], [-11.04, 0.7, 8.86], [-7.89, 3.17, 9.0], [-7.89, 6.97, 10.81], [-10.94, 4.37, 10.85], [-9.43, 2.03, 11.26], [-6.41, 1.79, 11.23], [-10.72, 6.91, 11.22], [-7.74, 4.45, 11.27], [-7.59, 2.85, 12.58], [-10.63, 0.92, 12.58], [-8.77, 0.0, 13.5], [-11.81, 3.77, 13.5], [-9.95, 4.69, 14.41], [-6.92, 6.62, 14.41], [-6.8, 0.66, 15.73], [-9.84, 3.11, 15.73], [-8.12, 5.54, 15.75], [-11.16, 5.77, 15.75], [-9.64, 0.58, 16.14], [-6.61, 3.19, 16.14], [-6.55, 6.96, 18.06], [-9.58, 4.35, 18.06], [-8.07, 2.0, 18.45], [-11.11, 1.77, 18.45], [-9.39, 6.88, 18.47], [-6.36, 4.44, 18.47], [-6.24, 2.85, 19.79], [-9.27, 0.92, 19.79], [-7.42, 0.0, 20.71], [-10.46, 3.77, 20.71], [-8.6, 4.69, 21.63], [-11.64, 6.62, 21.63], [-11.45, 0.66, 22.95], [-8.42, 3.12, 22.94], [-6.8, 5.6, 22.97], [-9.84, 5.72, 22.97], [-8.33, 0.6, 23.27], [-11.35, 3.2, 23.4], [-11.28, 7.0, 25.32], [-8.28, 4.43, 25.3], [-6.84, 1.92, 25.72], [-9.84, 2.04, 25.68], [-8.47, 6.97, 25.58], [-11.63, 4.5, 25.66], [-11.23, 3.09, 27.16], [-8.38, 0.97, 26.95], [-9.5, 4.39, 27.66], [-11.94, 1.79, 41.34], [-11.94, 7.44, 40.11], [-9.92, 1.79, 40.18], [-1.83, 7.44, 38.76], [-1.83, 1.78, 37.39], [-11.94, 7.44, 37.4], [-11.94, 1.79, 36.03], [-11.94, 7.44, 34.64], [-1.82, 1.79, 34.67], [-1.81, 7.43, 33.26], [-1.82, 1.8, 31.94], [-11.93, 3.62, 31.93], [-11.99, 1.78, 30.42], [-12.13, 7.25, 29.27], [-2.13, 1.26, 29.4], [-7.9, 1.79, 41.34], [-7.9, 7.44, 40.11], [-5.87, 1.79, 40.18], [-9.92, 7.44, 38.76], [-9.92, 1.78, 37.39], [-7.9, 7.44, 37.4], [-7.89, 1.79, 36.03], [-7.89, 7.44, 34.64], [-9.92, 1.79, 34.67], [-9.93, 7.45, 33.29], [-9.94, 1.78, 31.91], [-7.88, 3.66, 31.92], [-7.99, 1.78, 30.58], [-7.31, 7.41, 29.2], [-9.84, 1.06, 29.31], [-3.85, 1.79, 41.34], [-3.85, 7.44, 40.11], [-1.82, 1.79, 40.18], [-5.87, 7.44, 38.76], [-5.87, 1.78, 37.39], [-3.85, 7.44, 37.4], [-3.85, 1.79, 36.03], [-3.85, 7.44, 34.64], [-5.87, 1.79, 34.67], [-5.87, 7.43, 33.33], [-5.89, 1.76, 32.0], [-3.89, 3.69, 31.93], [-3.99, 1.82, 30.61], [-4.59, 7.45, 29.26], [-6.0, 2.15, 29.43], [-11.94, 5.56, 41.34], [-11.94, 3.67, 40.11], [-9.92, 5.56, 40.18], [-1.83, 3.67, 38.76], [-1.83, 5.56, 37.39], [-11.94, 3.67, 37.4], [-11.94, 5.56, 36.03], [-11.94, 3.67, 34.64], [-1.82, 5.56, 34.67], [-1.82, 3.69, 33.29], [-1.81, 5.53, 31.79], [-11.95, 7.45, 31.93], [-11.79, 5.45, 30.57], [-0.75, 3.79, 29.41], [-2.33, 6.07, 28.98], [-7.9, 5.56, 41.34], [-7.9, 3.67, 40.11], [-5.87, 5.56, 40.18], [-9.92, 3.67, 38.76], [-9.92, 5.56, 37.39], [-7.9, 3.67, 37.4], [-7.89, 5.56, 36.03], [-7.89, 3.67, 34.64], [-9.92, 5.56, 34.67], [-9.91, 3.67, 33.31], [-9.91, 5.56, 31.9], [-7.92, 7.43, 31.91], [-7.95, 5.52, 30.52], [-8.32, 3.6, 29.18], [-9.83, 5.83, 29.14], [-3.85, 5.56, 41.34], [-3.85, 3.67, 40.11], [-1.82, 5.56, 40.18], [-5.87, 3.67, 38.76], [-5.87, 5.56, 37.39], [-3.85, 3.67, 37.4], [-3.85, 5.56, 36.03], [-3.85, 3.67, 34.64], [-5.87, 5.56, 34.67], [-5.88, 3.68, 33.32], [-5.9, 5.58, 31.95], [-3.82, 7.44, 31.91], [-3.98, 5.56, 30.54], [-3.59, 3.67, 29.18], [-5.98, 5.15, 29.31]], "largest_force_eV_per_A": 0.058}, "notes_on_the_results": {"warnings": ["Ba₂Bi₂O₅'s bare levels, and so the dipole, are those of its partly filled plane, and may be far from a real surface's. So may the line-up, where the crystals hardly bond.", "The crystals have begun to react or mix, and the values include that. These atoms have lost at least half of their shortest bonds to their own crystal, and are bonded to the other: 1 O of Ba₂Bi₂O₅ (from Bi to Rh)."]}, "run_times": ["structure search with the learned potential PET-MAD and D3 (198 atoms): 398 s on 16 vCPUs (AMD EPYC).", "r²SCAN+rVV10 potentials and edges of a bulk crystal in our DFT code (18 atoms): 12 s on 16 vCPUs (Intel Xeon).", "HSE06 band edges of a bulk crystal in our DFT code (18 atoms): 12 s on 60 vCPUs (AMD EPYC).", "r²SCAN+rVV10 relaxation of a slab in our DFT code, 5 runs (90 to 198 atoms): 82 to 2,303 s each on 16 vCPUs (AMD EPYC, Intel Xeon).", "r²SCAN+rVV10 single point of a slab in our DFT code, 2 runs (198 atoms): 369 to 481 s each on 60 vCPUs (AMD EPYC).", "r²SCAN+rVV10 single point of a slab in our DFT code, 3 runs (90 to 108 atoms): 98 to 125 s each on 16 vCPUs (AMD EPYC)."]}